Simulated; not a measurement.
{"formula": "RaGa2", "space_group": "P6/mmm", "property": "Bader charges", "method": {"name": "r²SCAN, with Bader's analysis of the density", "program": "our DFT code", "known_error": "In our tests on over 100 crystals, our DFT code's and VASP's mean charges of an element differed by 0.01 e in the median, and by about 0.3 e at most, in perchlorates, where our DFT code's match a calculation with all the electrons."}, "notes": ["A Bader charge is not an oxidation state: in a salt it's usually smaller, and in an alloy it also counts how the atoms share the space.", "Our own script averages the atoms' charges, and gives any maximum of the density on a bond between two like atoms of a non-metal or metalloid to those atoms.", "Electrons between the atoms, as in an electride, count as an atom's unless the density has a maximum there.", "The values leave out spin–orbit coupling.", "The remaining notes are on the crystal's structure and ground state.", "Rough estimates, from structures that learned potentials relaxed, put some other structures of this formula higher, and DFT didn't calculate them.", "Nearly all the compounds of Ra from which the hull is built are copies of like elements' compounds, so a missing competing phase is likelier than usual."], "values": {"mean_charges_e": {"Ra": 1.23, "Ga": -0.62}, "mean_basin_volumes_Å3": {"Ra": 34.3, "Ga": 28.7}}, "structure": {"cell": {"a": 4.468, "c": 5.302}, "sites": [["Ra", "1a", 0, 0, 0], ["Ga", "2d", "1/3", "2/3", 0.5]], "relaxed_in": "r²SCAN", "starting_structure": "a guess, made by putting other elements into another crystal's structure, with its cell estimated from like compounds, by learned potentials and a fit to DFT's volumes"}, "ground_state": {"method": "r²SCAN", "program": "our DFT code", "energy_above_hull_meV_per_atom": 0, "magnetic_order": "none"}, "run_times": {"this_property": ["Our DFT code, r²SCAN single point with Bader charges (3 atoms, 2,925 k-points): 23 s on 4 vCPUs (Intel Xeon)."]}}